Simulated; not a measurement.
{"material": "Cmcm CrB(021) on P6₃/mmc K₃P(0001)", "family": "metals on semiconductors and insulators", "design": {"substrate": "K3P", "film": "CrB", "fit": 1}, "method": "One abrupt interface between two stoichiometric slabs in vacuum, at 0 K, with the film strained to the substrate. Indices are on the axes of each space group's standard setting. Each crystal was relaxed beforehand in r²SCAN+rVV10 in VASP. The learned potential PET-MAD ranked its faces and endings, and with D3 chose the arrangement, and but for magnetic metals and some other magnets set the film's thinning and inner displacements and each slab's far face, which DFT holds as they are. r²SCAN+rVV10 in our DFT code (PAW, 480 eV, dipole correction) relaxed up to 6 Å on each side of the interface, and the same atoms of each slab alone, for up to three pairs of endings. The values are those of the pair with the highest work of separation less the cost of its two cuts, which is the potential's less what the bare slabs gain in DFT. Band edges are those of the unstrained bulk crystals in HSE06, plus any spin–orbit shift from r²SCAN in VASP, lined up by the atoms' potentials in each slab's middle, and followed to the interface along any field there.", "check_against_measurements": {"summary": "The barriers were compared with published measurements on 249 pairs, whatever face was measured and with a pair's two barriers related by its measured gap, and were 0.45 eV off for electrons and 0.53 for holes (root mean square), with the largest misses on wide gaps. Their differences between two substrates under one metal beat predicting none, though for electrons only narrowly without the gaps of over 5 eV, but those between two metals on one substrate didn't: they were 0.44 eV off against 0.38, though 70% of those measured at 0.2 eV or more had the right sign. The works were compared with those of 62 pairs, mostly from liquid drops on ceramics or glass and then raised by 28% (the median by which the solid metals' calculated surface energies exceed their liquids' measured surface tensions), and were 0.76 J/m² too high on average, most of all on nitrides, SiC and diamond, and their differences were worse than predicting none (1.04 against 0.54 J/m²). The dipole is unchecked. Where two metals' barriers were calculated to differ by 0.65 eV or more, the measured difference was typically a third of that, so a ranking of metals is the calculation's, and may not hold in real contacts. The 25 electron barriers that were calculated at 0.6 eV or less, with 1.5 eV or more for holes, were 0.5 eV too low on average. About a fifth of the library was added after this comparison: most of its magnets, ordered alloys and semimetals, every crystal of over 24 atoms, and those with Pr, Nd or a noble gas. Eleven electron barriers with those metals, seven of them Cr's, were then 0.77 eV off, or 0.43 without Cr on BN, which was 2.2 eV too low. Three more were stopped unfinished.", "properties": {"electron barrier": {"bar": "missed, with an error in a change of substrate of 0.63 eV, against a bar of 0.40 and 1.31 for predicting no change", "least_change_taken_as_resolved": "0.65 eV"}, "hole barrier": {"bar": "missed, with an error in a change of substrate of 0.80 eV, against a bar of 0.40 and 1.71 for predicting no change", "least_change_taken_as_resolved": "0.8 eV"}}, "failed": {"a barrier's change between two metals on one substrate": "an error of 0.44 eV, against a bar of 0.40 and 0.38 for predicting no change", "work of separation": "an error in a change of 1.04 J/m², against a bar of 0.45 and 0.54 for predicting no change"}}, "known_limit": "Against measurements of liquid metals on crystals with a gap, this method's works of separation did worse than predicting no change. They are those of ideal, clean faces, and can be many times the measured ones, above all on diamond, SiC and nitrides.", "warnings": ["Nothing tests how far the two crystals would react in time, or whether this interface could be grown. Other faces, endings or oxygen contents can give very different values."], "caution": "Some of these results are doubtful; see the notes after them.", "substrate": {"formula": "K3P", "space_group": "P6_3/mmc", "lattice_lengths_A": [5.642, 5.642, 9.967], "face": "(0001)", "cells_in_the_ending": 1, "outer_planes_before_relaxing": "K, KP at 1.7 Å", "on_the_relaxed_bare_face": "each element's outermost atom lies at a depth of 0.0 Å for K and 1.7 Å for P", "hse06_gap_eV": 0.87, "r2scan_rvv10_gap_without_spin_orbit_coupling_eV": 0.59, "spin_orbit_coupling_included": false, "bare_ionisation_energy_eV": 2.42, "bare_electron_affinity_eV": 1.55}, "film": {"formula": "CrB", "space_group": "Cmcm", "lattice_lengths_A": [2.905, 7.79, 2.899], "face": "(021)", "cells_in_the_ending": 1, "outer_planes_before_relaxing": "B, B at 0.6 Å, Cr₂ at 1.4 Å, B at 2.3 Å", "on_the_relaxed_bare_face": "each element's outermost atom lies at a depth of 0.0 Å for B and 1.3 Å for Cr", "note": "The lattice lengths are the unstrained crystal's, and the bare levels the strained film's.", "bare_work_function_eV": 5.62}, "fit": "4 cells of CrB(021) on 2 of K₃P(0001), with [100] along [11-20], in 55.1 Å² and 120 atoms; the film is strained by +0.6% and −2.9% in the plane and +0.7% along its normal", "values": {"electron_barrier_eV": -0.22, "hole_barrier_eV": 1.09, "work_of_separation_J_per_m2": 1.78, "shortest_distance_across_A": 1.92, "interface_dipole_eV": 4.29}, "standard_errors": {"electron_barrier_eV": 0.22, "hole_barrier_eV": 0.22, "interface_dipole_eV": 0.22}, "definitions": {"electron_barrier_eV": "The substrate's conduction edge less the Fermi level.", "hole_barrier_eV": "The Fermi level less the substrate's valence edge.", "work_of_separation_J_per_m2": "The energy to part the interface into two relaxed slabs, with the film still strained.", "shortest_distance_across_A": "The shortest distance between an atom of the substrate and one of the film.", "interface_dipole_eV": "How far joining raises the film's levels against the substrate's, from where a common vacuum level puts them.", "standard_errors": "Rough allowances for tied endings, a field in a slab, charge in r²SCAN's bands or a semimetal's gap on the k-mesh. They aren't statistical, and leave out the method's own error."}, "search": ["the learned potential PET-MAD, with D3's dispersion, relaxed 48 placings of 3 pairs of endings, and has a work of separation of 1.88 J/m² for this one", "K₃P ends, before relaxing and in one cell of its face, in K, KP at 1.7 Å", "CrB ends, before relaxing and in one cell of its face, in B, B at 0.6 Å, Cr₂ at 1.4 Å, B at 2.3 Å"], "other_endings": ["in the same DFT with CrB ending in B, Cr₂ at 0.9 Å, B at 1.8 Å, B at 2.3 Å, which ranks 0.39 J/m² behind: electron barrier 0.51 eV, hole barrier 0.36 eV, dipole +3.38 eV and work of separation 0.86 J/m², with a bare work function of 5.44 eV for CrB and B–K nearest across (its joined cell's furthest atom, of K, moved 0.91 Å)"], "bonding": "shortest distance across 1.92 Å (B–P, the film's atom first); contacts within 1.17 times their covalent radii and 0.7 Å of both atoms' shortest: B–P 7.3 per nm² at 1.92–2.12 Å, B–K 9.1 per nm² at 2.82–3.27 Å, Cr–K 3.6 per nm² at 3.41–3.47 Å", "structure": {"cell_A": [[5.642, 0.0, 0.0], [0.0, 9.772, 0.0], [0.0, 0.0, 50.4]], "symbols": "K K P K K K P K K K P K K K P K K K P K K K P K K K P K K K P K K K P K K K P K Cr Cr B B Cr Cr B B Cr Cr B B Cr Cr B B Cr Cr B B Cr Cr B B Cr Cr B B Cr Cr B B Cr Cr B B Cr Cr B B Cr Cr B B Cr Cr B B Cr Cr B B Cr Cr B B Cr Cr B B Cr Cr B B Cr Cr B B Cr Cr B B Cr Cr B B Cr Cr B B", "substrate_atoms": 40, "positions_from_the_learned_potential_A": [[0.01, 3.26, 7.18], [0.01, 9.77, 8.92], [2.82, 1.62, 8.94], [5.64, 3.26, 10.63], [2.82, 1.63, 12.26], [0.0, 0.0, 13.95], [0.0, 3.26, 13.95], [2.82, 1.63, 15.63], [0.0, 3.26, 17.25], [0.0, 0.0, 18.93], [2.82, 1.63, 18.93], [0.0, 3.26, 20.61], [2.82, 1.63, 22.23], [0.0, 0.0, 23.91], [0.0, 3.26, 23.91], [2.82, 1.63, 25.6], [5.47, 3.24, 27.44], [0.11, 6.3, 30.58], [3.38, 8.19, 30.65], [0.33, 9.63, 30.47], [2.83, 8.14, 7.18], [2.83, 4.88, 8.92], [5.64, 6.5, 8.94], [2.82, 8.14, 10.63], [5.64, 6.51, 12.26], [2.82, 4.89, 13.95], [2.82, 8.14, 13.95], [5.64, 6.51, 15.63], [2.82, 8.14, 17.25], [2.82, 4.89, 18.93], [5.64, 6.51, 18.93], [2.82, 8.14, 20.61], [5.64, 6.51, 22.23], [2.82, 4.89, 23.91], [2.82, 8.14, 23.91], [5.64, 6.51, 25.6], [2.97, 8.13, 27.43], [2.43, 1.74, 30.47], [5.08, 3.08, 30.66], [2.64, 4.98, 30.44], [1.97, 0.52, 43.22], [0.57, 8.35, 42.99], [0.56, 1.99, 42.51], [0.56, 0.38, 41.76], [1.97, 8.7, 41.01], [1.97, 1.68, 40.81], [0.56, 0.3, 40.0], [0.56, 8.37, 39.44], [0.56, 2.1, 38.66], [1.97, 9.7, 38.46], [0.56, 8.32, 37.68], [1.98, 1.74, 37.11], [0.56, 0.37, 36.33], [0.58, 3.08, 36.14], [1.98, 1.72, 35.31], [1.93, 0.01, 34.79], [0.5, 8.37, 33.97], [0.57, 1.35, 33.82], [1.92, 9.68, 33.07], [3.31, 9.36, 32.2], [0.56, 5.4, 43.22], [4.8, 3.47, 42.99], [4.8, 6.88, 42.51], [4.79, 5.26, 41.76], [0.56, 3.82, 41.01], [0.56, 6.56, 40.81], [4.79, 5.19, 40.0], [4.8, 3.49, 39.44], [4.8, 6.99, 38.66], [0.56, 4.82, 38.46], [4.8, 3.43, 37.68], [0.56, 6.64, 37.13], [4.81, 5.26, 36.35], [4.8, 7.97, 36.13], [0.57, 6.57, 35.35], [0.64, 4.88, 34.82], [4.84, 3.55, 34.17], [4.8, 6.25, 33.84], [0.58, 4.81, 33.09], [0.27, 3.21, 32.4], [4.79, 0.52, 43.22], [3.39, 8.35, 42.99], [3.39, 1.99, 42.51], [3.38, 0.38, 41.76], [4.8, 8.7, 41.01], [4.8, 1.68, 40.81], [3.38, 0.3, 40.0], [3.38, 8.37, 39.44], [3.39, 2.1, 38.66], [4.8, 9.7, 38.46], [3.38, 8.32, 37.68], [4.79, 1.75, 37.11], [3.37, 0.37, 36.33], [3.38, 3.08, 36.14], [4.79, 1.68, 35.33], [4.78, 0.0, 34.77], [3.31, 8.38, 34.15], [3.38, 1.32, 33.75], [4.77, 9.65, 33.04], [4.43, 8.0, 32.44], [3.38, 5.4, 43.22], [1.98, 3.47, 42.99], [1.97, 6.88, 42.51], [1.97, 5.26, 41.76], [3.39, 3.82, 41.01], [3.38, 6.56, 40.81], [1.97, 5.19, 40.0], [1.97, 3.49, 39.44], [1.97, 6.99, 38.66], [3.38, 4.82, 38.46], [1.97, 3.43, 37.68], [3.39, 6.64, 37.13], [1.98, 5.27, 36.39], [1.96, 7.96, 36.15], [3.39, 6.55, 35.37], [3.36, 4.87, 34.8], [2.02, 3.44, 33.75], [2.0, 6.2, 33.87], [3.49, 4.77, 33.07], [4.0, 3.17, 32.37]], "relaxed_positions_A": [[0.01, 3.26, 7.18], [0.01, 9.77, 8.92], [2.82, 1.62, 8.94], [5.64, 3.26, 10.63], [2.82, 1.63, 12.26], [0.0, 0.0, 13.95], [0.0, 3.26, 13.95], [2.82, 1.63, 15.63], [0.0, 3.26, 17.25], [0.0, 0.0, 18.93], [2.82, 1.63, 18.93], [0.0, 3.26, 20.61], [2.82, 1.63, 22.23], [0.0, 0.0, 23.91], [0.0, 3.26, 23.91], [2.82, 1.63, 25.6], [5.49, 3.23, 27.42], [0.09, 6.28, 30.55], [3.35, 8.16, 30.65], [0.32, 9.6, 30.44], [2.83, 8.14, 7.18], [2.83, 4.88, 8.92], [5.64, 6.5, 8.94], [2.82, 8.14, 10.63], [5.64, 6.51, 12.26], [2.82, 4.89, 13.95], [2.82, 8.14, 13.95], [5.64, 6.51, 15.63], [2.82, 8.14, 17.25], [2.82, 4.89, 18.93], [5.64, 6.51, 18.93], [2.82, 8.14, 20.61], [5.64, 6.51, 22.23], [2.82, 4.89, 23.91], [2.82, 8.14, 23.91], [5.64, 6.51, 25.6], [2.94, 8.11, 27.42], [2.43, 1.72, 30.45], [5.09, 3.03, 30.72], [2.65, 4.97, 30.39], [1.98, 0.54, 43.26], [0.57, 8.38, 43.03], [0.57, 2.02, 42.55], [0.57, 0.4, 41.8], [1.98, 8.73, 41.05], [1.98, 1.7, 40.85], [0.57, 0.33, 40.04], [0.57, 8.4, 39.48], [0.57, 2.13, 38.71], [1.98, 9.73, 38.5], [0.57, 8.34, 37.72], [1.98, 1.77, 37.14], [0.56, 0.38, 36.36], [0.58, 3.1, 36.17], [1.99, 1.72, 35.34], [1.94, 0.02, 34.82], [0.49, 8.4, 34.0], [0.59, 1.36, 33.84], [1.94, 9.66, 33.11], [3.31, 9.33, 32.21], [0.57, 5.43, 43.26], [4.8, 3.5, 43.03], [4.8, 6.9, 42.55], [4.8, 5.29, 41.8], [0.57, 3.84, 41.05], [0.57, 6.59, 40.85], [4.8, 5.22, 40.04], [4.8, 3.51, 39.48], [4.8, 7.01, 38.71], [0.57, 4.84, 38.5], [4.8, 3.46, 37.72], [0.57, 6.66, 37.15], [4.81, 5.28, 36.38], [4.8, 7.98, 36.16], [0.58, 6.59, 35.38], [0.63, 4.9, 34.84], [4.85, 3.55, 34.19], [4.81, 6.25, 33.84], [0.58, 4.81, 33.1], [0.29, 3.18, 32.45], [4.8, 0.54, 43.26], [3.39, 8.38, 43.03], [3.39, 2.02, 42.55], [3.39, 0.4, 41.8], [4.8, 8.73, 41.05], [4.8, 1.7, 40.85], [3.39, 0.33, 40.04], [3.39, 8.4, 39.48], [3.39, 2.13, 38.71], [4.8, 9.73, 38.5], [3.39, 8.34, 37.72], [4.8, 1.78, 37.14], [3.39, 0.39, 36.37], [3.39, 3.11, 36.17], [4.79, 1.69, 35.36], [4.78, 0.03, 34.79], [3.32, 8.41, 34.17], [3.38, 1.34, 33.77], [4.77, 9.64, 33.04], [4.43, 7.99, 32.46], [3.39, 5.43, 43.26], [1.98, 3.5, 43.03], [1.98, 6.9, 42.55], [1.98, 5.29, 41.8], [3.39, 3.84, 41.05], [3.39, 6.59, 40.85], [1.98, 5.22, 40.04], [1.98, 3.51, 39.48], [1.98, 7.01, 38.71], [3.39, 4.84, 38.5], [1.98, 3.46, 37.72], [3.4, 6.67, 37.16], [1.99, 5.29, 36.42], [1.97, 7.98, 36.17], [3.39, 6.57, 35.39], [3.37, 4.89, 34.82], [2.03, 3.44, 33.76], [1.99, 6.21, 33.89], [3.49, 4.78, 33.08], [3.97, 3.17, 32.41]], "largest_force_eV_per_A": 0.021}, "notes_on_the_results": {"warnings": ["The Fermi level has reached r²SCAN's own conduction band, whose carriers hold it back, so the barriers are less sure. The edges are read just behind the relaxed atoms.", "A negative barrier's size isn't reliable, since the edges were corrected after the charge had settled, and the k-mesh misses the band's extremum. It means that there is little or no barrier, and that the other is about the gap.", "The joined cell has rearranged, moving an atom of P in K₃P by 4.0 Å and an atom of B in CrB by 1.9 Å, and another search could end elsewhere.", "Alone, the slab of CrB has rearranged, moving an atom of B by 1.9 Å, much as in the joined cell. Its bare levels are that slab's, and the work is measured against it."]}, "run_times": ["structure search with the learned potential PET-MAD and D3 (120 atoms): 261 s on 16 vCPUs (AMD EPYC).", "r²SCAN+rVV10 potentials and edges of a bulk crystal in our DFT code (8 atoms): 7 s on 16 vCPUs (AMD EPYC).", "HSE06 band edges of a bulk crystal in our DFT code (8 atoms): 8 s on 16 vCPUs (AMD EPYC).", "r²SCAN+rVV10 relaxation of a slab in our DFT code, 5 runs (40 to 120 atoms): 31 to 492 s each on 16 vCPUs (AMD EPYC, Intel Xeon).", "r²SCAN+rVV10 single point of a slab in our DFT code, 5 runs (40 to 120 atoms): 59 to 731 s each on 16 vCPUs (Intel Xeon)."]}